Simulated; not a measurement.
{"formula": "La2Pt5Ga4", "space_group": "Fmmm", "property": "Bader charges", "method": {"name": "r²SCAN, with Bader's analysis of the density", "program": "our DFT code", "known_error": "In our tests on over 100 crystals, our DFT code's and VASP's mean charges of an element differed by 0.01 e in the median, and by about 0.3 e at most, in perchlorates, where our DFT code's match a calculation with all the electrons."}, "notes": ["Sites are numbered by element in the order of the structure's list, and are given only where an element's atoms differ by 0.05 e or more.", "A Bader charge is not an oxidation state: in a salt it's usually smaller, and in an alloy it also counts how the atoms share the space.", "Our own script averages the atoms' charges, and gives any maximum of the density on a bond between two like atoms of a non-metal or metalloid to those atoms.", "Electrons between the atoms, as in an electride, count as an atom's unless the density has a maximum there.", "The values leave out spin–orbit coupling."], "values": {"mean_charges_e": {"La": 1.68, "Pt": -1.04, "Ga": 0.46}, "charges_of_unlike_sites_e": {"Pt1": -0.99, "Pt2": -0.92, "Pt3": -1.18}, "mean_basin_volumes_Å3": {"La": 21.8, "Pt": 22.7, "Ga": 14.1}}, "structure": {"cell": {"a": 5.651, "b": 9.736, "c": 15.495}, "sites": [["La", "8i", 0, 0, 0.3685], ["Pt", "4a", 0, 0, 0], ["Pt", "8e", 0.25, 0.25, 0], ["Pt", "8f", 0.25, 0.25, 0.25], ["Ga", "16m", 0, 0.1597, 0.1283]], "relaxed_in": "r²SCAN", "starting_structure": "a guess, made by putting other elements into a known structure and scaling its cell"}, "ground_state": {"method": "r²SCAN", "program": "our DFT code", "energy_above_hull_meV_per_atom": 55, "magnetic_order": "none"}, "run_times": {"this_property": ["Our DFT code, r²SCAN single point with Bader charges (11 atoms, 448 k-points): 49 s on 4 vCPUs (AMD EPYC)."]}}